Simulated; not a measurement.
{"material": "Fd-3m C(110) on P6₃mc AlN(11-20)", "family": "junctions of semiconductors and insulators", "design": {"substrate": "AlN", "film": "C", "fit": 1}, "method": "One abrupt interface between two stoichiometric slabs in vacuum, at 0 K, with the film strained to the substrate. Indices are on the axes of each space group's standard setting. Each crystal was relaxed beforehand in r²SCAN+rVV10 in VASP. The learned potential PET-MAD ranked its faces and endings, and with D3 chose the arrangement, and but for magnetic metals and some other magnets set the film's thinning and inner displacements and each slab's far face, which DFT holds as they are. r²SCAN+rVV10 in our DFT code (PAW, 480 eV, dipole correction) relaxed up to 6 Å on each side of the interface, and the same atoms of each slab alone, for up to three pairs of endings. The values are those of the pair with the highest work of separation less the cost of its two cuts, which is the potential's less what the bare slabs gain in DFT. A bare slab of diamond, Si, Ge or SiC is then run again, as a single point, from alternating spins on its atoms that lack a fourth neighbour. If that lowers it by over 0.02 J/m², the joined cell is run from the same start. A cell that spin lowers by over 0.005 J/m², and leaves with a force of over 0.3 eV/Å, is relaxed again with it, and each cell's lowest state counts. That is done for the first pair of endings, and for any other that trails it by less than the first's bare slabs gain plus 0.15 J/m², and their ranking then counts each joined cell's gain too. Band edges are those of the unstrained bulk crystals in HSE06, plus any spin–orbit shift, lined up by the atoms' potentials in each slab's middle, and followed to the interface along any field there.", "check_against_measurements": {"summary": "The valence offsets were compared with published measurements on 103 pairs, whatever face was measured, and the conduction offsets on 40, many of them derived from measured gaps. They were 0.91 and 0.93 eV off (root mean square). Half of the valence offsets were within 0.38 eV, but 19 missed by over 1 eV, and the worst by 3.9 eV. Sorted afterwards, those with a face that is said to be made neutral by a partly filled plane, or with a warning of a field, did no better than predicting no change, and those with a gap of over 6 eV were about 1.2 eV off. The work and the dipole are unchecked. About a fifth of the library was added after this comparison: most of its magnets, ordered alloys and semimetals, every crystal of over 24 atoms, and those with Pr, Nd or a noble gas.", "properties": {"valence offset": {"bar": "missed, with a mean error in a change of 0.92 eV, against a bar of 0.35 and 1.76 for predicting no change", "least_change_taken_as_resolved": "0.95 eV"}, "conduction offset": {"bar": "missed, with a mean error in a change of 0.70 eV, against a bar of 0.35 and 1.42 for predicting no change", "least_change_taken_as_resolved": "0.95 eV"}}}, "known_limit": "Our DFT code often warns that a k-mesh, which is shifted off Γ, lacks the crystal's symmetry. For 107 bulk crystals with that warning, the HSE06 gaps were within 0.1 eV of VASP's. Its effect on the slabs is untested.", "warnings": ["Nothing tests how far the two crystals would react in time, or whether this interface could be grown. Other faces, endings or oxygen contents can give very different values."], "caution": "Some of these results are doubtful; see the notes after them.", "substrate": {"formula": "AlN", "space_group": "P6_3mc", "lattice_lengths_A": [3.102, 3.102, 4.972], "face": "(11-20)", "cells_in_the_ending": 1, "outer_planes_before_relaxing": "Al₂N₂, Al₂N₂ at 1.6 Å", "on_the_relaxed_bare_face": "each element's outermost atom lies at a depth of 0.0 Å for N and 0.2 Å for Al", "hse06_gap_eV": 5.64, "r2scan_rvv10_gap_without_spin_orbit_coupling_eV": 4.88, "spin_orbit_coupling_included": false, "bare_ionisation_energy_eV": 6.85, "bare_electron_affinity_eV": 1.2}, "film": {"formula": "C", "space_group": "Fd-3m", "lattice_lengths_A": [3.559, 3.559, 3.559], "face": "(110)", "cells_in_the_ending": 1, "outer_planes_before_relaxing": "C₂, C₂ at 1.3 Å, C₂ at 2.5 Å", "note": "The lattice lengths are the unstrained crystal's, and the bare levels the strained film's.", "hse06_gap_eV": 5.3, "r2scan_rvv10_gap_without_spin_orbit_coupling_eV": 4.34, "spin_orbit_coupling_included": false, "bare_ionisation_energy_eV": 6.66, "bare_electron_affinity_eV": 1.36}, "fit": "6 cells of C(110) on 2 of AlN(11-20), with [1-10] along [0001], in 53.4 Å² and 240 atoms; the film is strained by +0.6% and −1.2% in the plane and +0.1% along its normal", "values": {"valence_offset_eV": 2.12, "conduction_offset_eV": 1.78, "work_of_separation_J_per_m2": 2.03, "shortest_distance_across_A": 1.46, "interface_dipole_eV": 1.94, "alignment": "staggered (type II), with the lower conduction edge in AlN and the higher valence edge in C"}, "standard_errors": {}, "definitions": {"valence_offset_eV": "The film's valence edge less the substrate's.", "conduction_offset_eV": "The film's conduction edge less the substrate's.", "work_of_separation_J_per_m2": "The energy to part the interface into two relaxed slabs, with the film still strained.", "shortest_distance_across_A": "The shortest distance between an atom of the substrate and one of the film.", "interface_dipole_eV": "How far joining raises the film's levels against the substrate's, from where a common vacuum level puts them."}, "search": ["the learned potential PET-MAD, with D3's dispersion, relaxed 32 placings, and has a work of separation of 2.43 J/m² for this one", "AlN ends, before relaxing and in one cell of its face, in Al₂N₂, Al₂N₂ at 1.6 Å", "C ends, before relaxing and in one cell of its face, in C₂, C₂ at 1.3 Å, C₂ at 2.5 Å", "the far face of C, away from the interface, is capped with hydrogen, which the count of atoms includes"], "other_endings": [], "bonding": "shortest distance across 1.46 Å (C–N, the film's atom first); contacts within 1.17 times their covalent radii and 0.7 Å of both atoms' shortest: C–N 7.5 per nm² at 1.46–1.56 Å, C–Al 9.4 per nm² at 1.86–2.20 Å", "structure": {"cell_A": [[4.972, 0.0, 0.0], [0.0, 10.744, 0.0], [0.0, 0.0, 46.08]], "symbols": "Al Al N N Al Al N N Al Al N N Al Al N N Al Al N N Al Al N N Al Al N N Al Al N N Al Al N N Al Al N N Al Al N N Al Al N N Al Al N N Al Al N N Al Al N N Al Al N N Al Al N N Al Al N N Al Al N N Al Al N N Al Al N N Al Al N N Al Al N N Al Al N N C C C C C C C C C C C C C C C C C C C C C C H H C C C C C C C C C C C C C C C C C C C C C C H H C C C C C C C C C C C C C C C C C C C C C C H H C C C C C C C C C C C C C C C C C C C C C C H H C C C C C C C C C C C C C C C C C C C C C C H H C C C C C C C C C C C C C C C C C C C C C C H H", "substrate_atoms": 96, "positions_from_the_learned_potential_A": [[4.87, 0.73, 7.18], [2.38, 4.64, 7.18], [3.11, 0.9, 7.01], [0.62, 4.48, 7.01], [0.0, 3.57, 8.49], [2.49, 1.8, 8.49], [3.08, 3.58, 8.53], [0.59, 1.79, 8.53], [4.96, 0.89, 10.1], [2.48, 4.48, 10.1], [3.06, 0.91, 10.09], [0.58, 4.47, 10.09], [4.96, 3.58, 11.64], [2.48, 1.79, 11.64], [3.07, 3.58, 11.64], [0.58, 1.79, 11.64], [4.96, 0.9, 13.19], [2.48, 4.48, 13.19], [3.07, 0.9, 13.19], [0.58, 4.48, 13.19], [4.96, 3.58, 14.74], [2.48, 1.79, 14.74], [3.07, 3.58, 14.74], [0.58, 1.79, 14.74], [4.96, 0.9, 16.29], [2.48, 4.48, 16.29], [3.07, 0.9, 16.29], [0.58, 4.48, 16.29], [4.96, 3.58, 17.84], [2.48, 1.79, 17.84], [3.07, 3.58, 17.84], [0.58, 1.79, 17.84], [0.01, 0.88, 19.38], [2.46, 4.49, 19.34], [3.09, 0.88, 19.38], [0.57, 4.5, 19.38], [4.92, 3.58, 20.87], [2.51, 1.78, 20.9], [3.03, 3.57, 20.88], [0.62, 1.8, 20.96], [0.11, 0.88, 22.5], [2.34, 4.51, 22.32], [3.2, 0.9, 22.45], [0.48, 4.47, 22.43], [4.9, 3.46, 23.84], [2.62, 1.85, 23.89], [2.97, 3.66, 23.86], [0.8, 1.8, 24.08], [4.87, 6.11, 7.18], [2.38, 10.01, 7.18], [3.11, 6.27, 7.01], [0.62, 9.85, 7.01], [0.0, 8.94, 8.49], [2.49, 7.18, 8.49], [3.08, 8.95, 8.53], [0.59, 7.16, 8.53], [4.96, 6.26, 10.1], [2.48, 9.85, 10.1], [3.06, 6.28, 10.09], [0.58, 9.84, 10.09], [4.96, 8.95, 11.64], [2.48, 7.17, 11.64], [3.07, 8.95, 11.64], [0.58, 7.16, 11.64], [4.96, 6.27, 13.19], [2.48, 9.85, 13.19], [3.07, 6.27, 13.19], [0.58, 9.85, 13.19], [4.96, 8.95, 14.74], [2.48, 7.16, 14.74], [3.07, 8.95, 14.74], [0.58, 7.16, 14.74], [4.96, 6.27, 16.29], [2.48, 9.85, 16.29], [3.07, 6.27, 16.29], [0.58, 9.85, 16.29], [4.96, 8.95, 17.84], [2.48, 7.16, 17.84], [3.07, 8.95, 17.84], [0.58, 7.16, 17.84], [4.94, 6.29, 19.39], [2.49, 9.84, 19.4], [3.04, 6.28, 19.4], [0.59, 9.84, 19.41], [0.01, 8.95, 20.98], [2.41, 7.19, 20.91], [3.08, 8.97, 21.0], [0.52, 7.15, 21.0], [4.75, 6.25, 22.53], [2.59, 9.85, 22.58], [2.88, 6.26, 22.45], [0.71, 9.88, 22.51], [0.1, 9.31, 24.16], [2.17, 7.18, 23.88], [3.24, 8.89, 24.09], [0.27, 7.06, 24.09], [4.77, 7.54, 38.16], [3.53, 8.4, 38.16], [3.53, 9.32, 36.93], [4.77, 10.21, 36.93], [4.77, 7.52, 35.67], [3.53, 8.42, 35.67], [3.53, 9.32, 34.42], [4.77, 10.21, 34.42], [4.77, 7.52, 33.16], [3.53, 8.42, 33.16], [3.53, 9.32, 31.9], [4.77, 10.21, 31.9], [4.77, 7.52, 30.64], [3.53, 8.42, 30.64], [3.53, 9.32, 29.38], [4.77, 10.21, 29.38], [4.8, 7.52, 28.1], [3.54, 8.41, 28.11], [3.52, 9.32, 26.84], [4.74, 10.2, 26.87], [4.88, 7.52, 25.51], [3.49, 8.38, 25.54], [4.77, 6.95, 39.07], [3.53, 9.0, 39.07], [4.77, 3.96, 38.16], [3.53, 4.82, 38.16], [3.53, 5.74, 36.93], [4.77, 6.63, 36.93], [4.77, 3.94, 35.67], [3.53, 4.84, 35.67], [3.53, 5.73, 34.42], [4.77, 6.63, 34.42], [4.77, 3.94, 33.16], [3.53, 4.84, 33.16], [3.53, 5.73, 31.9], [4.77, 6.63, 31.9], [4.77, 3.94, 30.64], [3.53, 4.84, 30.64], [3.53, 5.73, 29.38], [4.77, 6.63, 29.38], [4.77, 3.93, 28.13], [3.54, 4.84, 28.13], [3.61, 5.74, 26.88], [4.86, 6.58, 26.81], [0.03, 4.01, 25.64], [3.79, 4.92, 25.68], [4.77, 3.37, 39.07], [3.53, 5.42, 39.07], [4.77, 0.38, 38.16], [3.53, 1.24, 38.16], [3.53, 2.16, 36.93], [4.77, 3.05, 36.93], [4.77, 0.36, 35.67], [3.53, 1.26, 35.67], [3.53, 2.15, 34.42], [4.77, 3.05, 34.42], [4.77, 0.36, 33.16], [3.53, 1.26, 33.16], [3.53, 2.15, 31.9], [4.77, 3.05, 31.9], [4.77, 0.36, 30.64], [3.53, 1.26, 30.64], [3.53, 2.15, 29.38], [4.77, 3.05, 29.38], [4.74, 0.37, 28.11], [3.49, 1.29, 28.1], [3.45, 2.23, 26.78], [4.72, 3.06, 26.82], [4.7, 0.26, 25.58], [3.44, 1.14, 25.55], [4.77, 10.53, 39.07], [3.53, 1.84, 39.07], [2.29, 7.54, 38.16], [1.04, 8.4, 38.16], [1.04, 9.32, 36.93], [2.29, 10.21, 36.93], [2.29, 7.52, 35.67], [1.04, 8.42, 35.67], [1.04, 9.32, 34.42], [2.29, 10.21, 34.42], [2.29, 7.52, 33.16], [1.04, 8.42, 33.16], [1.04, 9.32, 31.9], [2.29, 10.21, 31.9], [2.29, 7.52, 30.64], [1.04, 8.42, 30.64], [1.04, 9.32, 29.38], [2.29, 10.21, 29.38], [2.3, 7.51, 28.15], [1.05, 8.42, 28.15], [1.02, 9.31, 26.91], [2.25, 10.19, 26.86], [2.31, 7.51, 25.72], [1.07, 8.43, 25.71], [2.28, 6.95, 39.07], [1.04, 9.0, 39.07], [2.29, 3.96, 38.16], [1.04, 4.82, 38.16], [1.04, 5.74, 36.93], [2.29, 6.63, 36.93], [2.29, 3.94, 35.67], [1.04, 4.84, 35.67], [1.04, 5.73, 34.42], [2.29, 6.63, 34.42], [2.29, 3.94, 33.16], [1.04, 4.84, 33.16], [1.04, 5.73, 31.9], [2.29, 6.63, 31.9], [2.29, 3.94, 30.64], [1.04, 4.84, 30.64], [1.04, 5.73, 29.38], [2.29, 6.63, 29.38], [2.27, 3.94, 28.15], [1.05, 4.84, 28.16], [1.19, 5.67, 26.89], [2.36, 6.62, 26.91], [2.71, 4.49, 24.99], [1.46, 4.47, 25.89], [2.28, 3.37, 39.07], [1.04, 5.42, 39.07], [2.29, 0.38, 38.16], [1.04, 1.24, 38.16], [1.04, 2.16, 36.93], [2.29, 3.05, 36.93], [2.29, 0.36, 35.67], [1.04, 1.26, 35.67], [1.04, 2.15, 34.42], [2.29, 3.05, 34.42], [2.29, 0.36, 33.16], [1.04, 1.26, 33.16], [1.04, 2.15, 31.9], [2.29, 3.05, 31.9], [2.29, 0.36, 30.64], [1.04, 1.26, 30.64], [1.04, 2.15, 29.38], [2.29, 3.05, 29.38], [2.26, 0.38, 28.13], [1.01, 1.26, 28.1], [0.95, 2.16, 26.84], [2.12, 3.13, 26.87], [2.21, 0.44, 25.75], [0.91, 1.17, 25.51], [2.28, 10.53, 39.07], [1.04, 1.84, 39.07]], "relaxed_positions_A": [[4.87, 0.73, 7.18], [2.38, 4.64, 7.18], [3.11, 0.9, 7.01], [0.62, 4.48, 7.01], [0.0, 3.57, 8.49], [2.49, 1.8, 8.49], [3.08, 3.58, 8.53], [0.59, 1.79, 8.53], [4.96, 0.89, 10.1], [2.48, 4.48, 10.1], [3.06, 0.91, 10.09], [0.58, 4.47, 10.09], [4.96, 3.58, 11.64], [2.48, 1.79, 11.64], [3.07, 3.58, 11.64], [0.58, 1.79, 11.64], [4.96, 0.9, 13.19], [2.48, 4.48, 13.19], [3.07, 0.9, 13.19], [0.58, 4.48, 13.19], [4.96, 3.58, 14.74], [2.48, 1.79, 14.74], [3.07, 3.58, 14.74], [0.58, 1.79, 14.74], [4.96, 0.9, 16.29], [2.48, 4.48, 16.29], [3.07, 0.9, 16.29], [0.58, 4.48, 16.29], [4.96, 3.58, 17.84], [2.48, 1.79, 17.84], [3.07, 3.58, 17.84], [0.58, 1.79, 17.84], [0.02, 0.88, 19.4], [2.46, 4.49, 19.36], [3.09, 0.88, 19.37], [0.57, 4.49, 19.37], [4.94, 3.57, 20.88], [2.52, 1.77, 20.91], [3.05, 3.57, 20.88], [0.63, 1.79, 20.95], [0.13, 0.87, 22.52], [2.35, 4.51, 22.34], [3.22, 0.9, 22.44], [0.49, 4.46, 22.42], [4.94, 3.46, 23.88], [2.67, 1.86, 23.91], [2.99, 3.67, 23.84], [0.85, 1.77, 24.09], [4.87, 6.11, 7.18], [2.38, 10.01, 7.18], [3.11, 6.27, 7.01], [0.62, 9.85, 7.01], [0.0, 8.94, 8.49], [2.49, 7.18, 8.49], [3.08, 8.95, 8.53], [0.59, 7.16, 8.53], [4.96, 6.26, 10.1], [2.48, 9.85, 10.1], [3.06, 6.28, 10.09], [0.58, 9.84, 10.09], [4.96, 8.95, 11.64], [2.48, 7.17, 11.64], [3.07, 8.95, 11.64], [0.58, 7.16, 11.64], [4.96, 6.27, 13.19], [2.48, 9.85, 13.19], [3.07, 6.27, 13.19], [0.58, 9.85, 13.19], [4.96, 8.95, 14.74], [2.48, 7.16, 14.74], [3.07, 8.95, 14.74], [0.58, 7.16, 14.74], [4.96, 6.27, 16.29], [2.48, 9.85, 16.29], [3.07, 6.27, 16.29], [0.58, 9.85, 16.29], [4.96, 8.95, 17.84], [2.48, 7.16, 17.84], [3.07, 8.95, 17.84], [0.58, 7.16, 17.84], [4.94, 6.29, 19.41], [2.5, 9.84, 19.42], [3.04, 6.28, 19.39], [0.6, 9.83, 19.42], [0.02, 8.95, 21.01], [2.42, 7.2, 20.93], [3.09, 8.97, 21.0], [0.52, 7.15, 21.0], [4.77, 6.25, 22.58], [2.61, 9.84, 22.63], [2.9, 6.26, 22.44], [0.73, 9.87, 22.52], [0.14, 9.38, 24.23], [2.18, 7.09, 23.95], [3.3, 8.94, 24.13], [0.26, 6.94, 24.18], [4.77, 7.54, 38.19], [3.53, 8.4, 38.19], [3.53, 9.32, 36.97], [4.77, 10.21, 36.97], [4.77, 7.52, 35.71], [3.53, 8.42, 35.71], [3.53, 9.31, 34.46], [4.77, 10.21, 34.46], [4.77, 7.52, 33.2], [3.53, 8.42, 33.2], [3.53, 9.31, 31.94], [4.77, 10.21, 31.94], [4.77, 7.52, 30.68], [3.53, 8.42, 30.68], [3.53, 9.31, 29.42], [4.77, 10.21, 29.42], [4.81, 7.51, 28.13], [3.54, 8.41, 28.13], [3.53, 9.31, 26.86], [4.75, 10.2, 26.9], [4.88, 7.49, 25.54], [3.5, 8.37, 25.57], [4.77, 6.95, 39.11], [3.53, 9.0, 39.1], [4.77, 3.96, 38.19], [3.53, 4.82, 38.19], [3.53, 5.74, 36.97], [4.77, 6.62, 36.97], [4.77, 3.94, 35.71], [3.53, 4.84, 35.71], [3.53, 5.73, 34.46], [4.77, 6.63, 34.46], [4.77, 3.94, 33.2], [3.53, 4.84, 33.2], [3.53, 5.73, 31.94], [4.77, 6.63, 31.94], [4.77, 3.94, 30.68], [3.53, 4.84, 30.68], [3.53, 5.73, 29.42], [4.77, 6.63, 29.42], [4.76, 3.94, 28.17], [3.54, 4.83, 28.17], [3.62, 5.74, 26.91], [4.87, 6.58, 26.84], [0.04, 4.02, 25.66], [3.79, 4.91, 25.7], [4.77, 3.36, 39.11], [3.53, 5.42, 39.1], [4.77, 0.38, 38.19], [3.53, 1.24, 38.19], [3.53, 2.15, 36.97], [4.77, 3.04, 36.97], [4.77, 0.36, 35.71], [3.53, 1.26, 35.71], [3.53, 2.15, 34.46], [4.77, 3.05, 34.46], [4.77, 0.36, 33.2], [3.53, 1.26, 33.2], [3.53, 2.15, 31.94], [4.77, 3.05, 31.94], [4.77, 0.36, 30.68], [3.53, 1.26, 30.68], [3.53, 2.15, 29.42], [4.77, 3.05, 29.42], [4.74, 0.37, 28.15], [3.49, 1.29, 28.12], [3.43, 2.25, 26.81], [4.73, 3.05, 26.85], [4.69, 0.28, 25.62], [3.44, 1.14, 25.57], [4.77, 10.53, 39.11], [3.53, 1.84, 39.1], [2.28, 7.54, 38.19], [1.04, 8.4, 38.19], [1.04, 9.32, 36.97], [2.28, 10.21, 36.97], [2.28, 7.52, 35.71], [1.04, 8.42, 35.71], [1.04, 9.31, 34.46], [2.28, 10.21, 34.46], [2.28, 7.52, 33.2], [1.04, 8.42, 33.2], [1.04, 9.31, 31.94], [2.28, 10.21, 31.94], [2.28, 7.52, 30.68], [1.04, 8.42, 30.68], [1.04, 9.31, 29.42], [2.28, 10.21, 29.42], [2.31, 7.51, 28.18], [1.05, 8.42, 28.18], [1.02, 9.31, 26.94], [2.25, 10.18, 26.88], [2.31, 7.52, 25.75], [1.08, 8.43, 25.72], [2.28, 6.95, 39.11], [1.04, 9.0, 39.1], [2.28, 3.96, 38.19], [1.04, 4.82, 38.19], [1.04, 5.74, 36.97], [2.28, 6.62, 36.97], [2.28, 3.94, 35.71], [1.04, 4.84, 35.71], [1.04, 5.73, 34.46], [2.28, 6.63, 34.46], [2.28, 3.94, 33.2], [1.04, 4.84, 33.2], [1.04, 5.73, 31.94], [2.28, 6.63, 31.94], [2.28, 3.94, 30.68], [1.04, 4.84, 30.68], [1.04, 5.73, 29.42], [2.28, 6.63, 29.42], [2.27, 3.94, 28.19], [1.06, 4.84, 28.2], [1.2, 5.66, 26.92], [2.36, 6.62, 26.94], [2.72, 4.51, 25.0], [1.47, 4.45, 25.93], [2.28, 3.36, 39.11], [1.04, 5.42, 39.1], [2.28, 0.38, 38.19], [1.04, 1.24, 38.19], [1.04, 2.15, 36.97], [2.28, 3.04, 36.97], [2.28, 0.36, 35.71], [1.04, 1.26, 35.71], [1.04, 2.15, 34.46], [2.28, 3.05, 34.46], [2.28, 0.36, 33.2], [1.04, 1.26, 33.2], [1.04, 2.15, 31.94], [2.28, 3.05, 31.94], [2.28, 0.36, 30.68], [1.04, 1.26, 30.68], [1.04, 2.15, 29.42], [2.28, 3.05, 29.42], [2.27, 0.38, 28.16], [1.01, 1.25, 28.14], [0.96, 2.16, 26.89], [2.11, 3.13, 26.9], [2.21, 0.44, 25.81], [0.92, 1.14, 25.51], [2.28, 10.53, 39.11], [1.04, 1.84, 39.1]], "largest_force_eV_per_A": 0.13}, "spins_of_the_dangling_bonds": ["from a start with alternating spins, and in our DFT code's spheres, the 12 atoms with dangling bonds on C's joining face keep 0.24 µB, of both signs, when it's bare, and next to none in the joined cell", "spin on the dangling bonds of its joining face lowers C's bare slab by 0.25 J/m², once it's relaxed again", "starting the dangling bonds with spin lowers the joined cell by next to nothing"], "notes_on_the_results": {"warnings": ["Alone, the slab of C has states deep in its gap, as a face that isn't fully reconstructed does. Its bare levels, the dipole and the work may therefore be far from a real surface's, and so may the line-up where the crystals hardly bond.", "The dangling bonds' spins were started only in the collinear ways that the method names, on structures that were found without them. r²SCAN often favours magnetism too much, and the real face may have none."]}, "run_times": ["structure search with the learned potential PET-MAD and D3 (240 atoms): 1,019 s on 16 vCPUs (AMD EPYC).", "r²SCAN+rVV10 potentials and edges of a bulk crystal in our DFT code, 2 runs (2 to 4 atoms): 4 to 7 s each on 16 vCPUs (AMD EPYC).", "HSE06 band edges of a bulk crystal in our DFT code, 2 runs (2 to 4 atoms): 4 to 8 s each on 16 vCPUs (AMD EPYC, Intel Xeon).", "r²SCAN+rVV10 relaxation of a slab in our DFT code, 3 runs (96 to 240 atoms): 53 to 1,406 s each on 16 vCPUs (AMD EPYC, Intel Xeon).", "r²SCAN+rVV10 single point of a slab in our DFT code, 3 runs (96 to 240 atoms): 17 to 105 s each on 16 vCPUs (AMD EPYC, Intel Xeon).", "r²SCAN+rVV10 single point of a slab, from further starts of its spins, in our DFT code, 3 runs (144 to 240 atoms): 49 to 171 s each on 16 vCPUs (AMD EPYC, Intel Xeon).", "r²SCAN+rVV10 relaxation of a slab, from further starts of its spins, in our DFT code (144 atoms): 388 s on 16 vCPUs (AMD EPYC).", "HSE06 band edges of AlN, at listed points and over the zone, in our DFT code (4 atoms): 10 s on 16 vCPUs (AMD EPYC).", "HSE06 band edges of C, at listed points and over the zone, in our DFT code (2 atoms): 6 s on 16 vCPUs (AMD EPYC)."]}